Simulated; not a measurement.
{"material": "amorphous Sb₁₂Si₉Se₇₉", "family": "chalcogenide glasses", "design": {"Ge": 0, "As": 0, "Sb": 12, "Si": 9, "Ga": 0, "chalcogens": {"Se": 100}}, "nominal_atomic_percent": {"Sb": 12, "Si": 9, "Se": 79.0}, "method": "One small cell of this glass. Two learned potentials were used, both NEPs fitted to r²SCAN-D3. The second is the first, fitted further with 1,739 structures of Sb with S, Se or Te. The second quenched this cell from the melt, at the density of its own larger glasses. The first's quench, which is also among the runs, only gave the glass's own record its density. r²SCAN-D3 in the DFT code relaxed the atoms without spin, with the volume held, and HSE06 was run on the result. A gap lies between a cell's highest filled and lowest empty levels at Γ. The gap without tail states leaves about four orbitals per hundred atoms out of each band. The formation energy is from the elements' crystals, with no correction. The quench is many orders of magnitude faster than any real melt's, and the glass has no hydrogen or pores, so a deposited film may be denser or lighter. This composition may crystallise or unmix when it is really melted. The potentials' structures are approximate, which can leave the gaps a little too narrow, and the second's haven't been compared with measurements. No glass with Sb and without Ge was compared with measurements.", "check_against_measurements": "None of these values has been checked against measurements.", "atoms_in_the_cell": {"Sb": 10, "Se": 65, "Si": 8}, "shows_crystalline_order": false, "formation_energy_ev_per_atom": -0.135, "r2scan_gap_ev": null, "r2scan_gap_without_tail_states_ev": 1.7, "hse06_gap_ev": null, "hse06_gap_without_tail_states_ev": 2.284, "relaxation": {"converged": true, "largest_force_left_ev_per_angstrom": 0.045}, "structure_from_the_learned_potential": {"cubic_cell_side_angstrom": 13.777, "positions_angstrom": {"Sb": [[0.191, 13.296, 2.663], [12.959, 4.2, 5.262], [8.508, 3.834, 8.078], [9.235, 5.461, 1.481], [1.485, 8.159, 9.034], [5.552, 0.5, 12.144], [10.955, 0.269, 0.503], [4.548, 6.304, 2.175], [5.077, 10.759, 13.758], [5.391, 11.007, 3.957]], "Se": [[4.463, 5.239, 12.748], [11.941, 0.863, 3.72], [6.653, 8.171, 11.203], [9.167, 13.411, 5.922], [4.44, 1.78, 0.318], [0.805, 13.718, 10.998], [2.336, 3.034, 6.936], [10.205, 9.738, 5.388], [5.393, 0.385, 8.656], [1.895, 4.549, 2.596], [7.669, 0.202, 9.226], [11.479, 11.0, 10.118], [12.297, 4.209, 10.756], [2.246, 12.919, 7.65], [7.595, 11.814, 10.168], [9.258, 2.881, 4.21], [7.114, 7.752, 4.5], [12.566, 12.056, 0.868], [6.621, 7.623, 1.07], [12.836, 1.867, 13.417], [11.078, 11.013, 3.595], [12.92, 6.42, 11.187], [3.272, 2.669, 10.736], [9.284, 10.313, 13.077], [11.376, 9.827, 12.134], [0.464, 2.04, 6.011], [3.835, 11.763, 2.033], [13.385, 5.514, 7.466], [1.308, 1.863, 9.735], [7.402, 13.285, 13.71], [4.021, 3.013, 5.257], [4.884, 7.013, 4.673], [11.595, 4.43, 2.075], [1.446, 10.653, 4.883], [9.855, 6.031, 8.436], [10.462, 13.693, 11.715], [5.011, 2.66, 9.111], [0.835, 1.532, 1.101], [1.087, 11.991, 9.481], [1.475, 6.344, 10.936], [3.85, 12.315, 12.124], [6.102, 9.379, 7.684], [1.173, 5.711, 4.495], [7.646, 3.044, 12.825], [4.638, 6.091, 8.841], [12.103, 8.12, 2.032], [2.953, 10.908, 6.656], [8.022, 5.098, 11.726], [9.769, 7.836, 2.387], [7.593, 7.79, 6.813], [8.032, 1.394, 2.811], [3.456, 9.564, 9.991], [11.64, 9.159, 8.63], [7.723, 11.455, 2.896], [12.446, 12.428, 6.748], [3.523, 8.662, 13.353], [6.039, 4.199, 2.327], [2.931, 6.772, 7.386], [5.643, 13.353, 5.09], [10.83, 2.67, 7.761], [2.803, 2.471, 3.373], [7.744, 4.022, 5.566], [0.031, 8.952, 5.652], [12.829, 6.122, 1.049], [9.846, 6.073, 12.789]], "Si": [[12.089, 10.173, 6.607], [5.702, 3.658, 0.12], [11.64, 4.636, 8.608], [8.705, 12.32, 12.096], [5.382, 7.373, 12.943], [5.172, 8.208, 9.443], [11.141, 12.871, 4.912], [7.721, 13.351, 4.175]]}}, "structure_relaxed_by_dft": {"cubic_cell_side_angstrom": 13.777, "positions_angstrom": {"Sb": [[0.153, 13.055, 2.48], [12.869, 4.406, 5.245], [8.447, 3.701, 7.546], [9.345, 5.599, 1.319], [1.5, 8.14, 9.1], [5.415, 0.407, 12.271], [11.164, 0.715, 0.295], [4.442, 6.423, 2.24], [5.003, 10.663, 0.237], [5.384, 11.098, 4.281]], "Se": [[4.397, 5.09, 12.913], [12.183, 0.791, 3.781], [6.57, 7.807, 11.199], [9.246, 13.402, 5.941], [4.565, 1.693, 0.62], [0.305, 13.412, 10.836], [2.13, 3.362, 7.374], [10.253, 9.675, 5.236], [5.493, 1.248, 8.494], [1.458, 3.946, 2.698], [7.678, 0.819, 9.21], [11.708, 10.885, 10.047], [12.379, 4.005, 10.487], [2.356, 12.889, 7.792], [7.676, 12.333, 9.982], [9.605, 2.82, 4.026], [7.15, 8.054, 4.557], [12.311, 12.209, 0.685], [6.506, 7.569, 1.023], [13.359, 1.816, 13.129], [11.139, 11.031, 3.481], [13.241, 6.007, 11.364], [2.916, 2.076, 11.165], [8.989, 10.341, 12.607], [11.266, 9.889, 12.051], [0.349, 2.359, 6.375], [3.771, 11.698, 2.295], [12.798, 5.999, 7.318], [1.142, 1.431, 9.643], [7.317, 13.138, 13.762], [3.834, 3.243, 5.499], [4.847, 7.486, 4.562], [11.667, 4.437, 1.678], [1.532, 10.504, 4.844], [9.406, 5.756, 8.841], [10.454, 0.092, 11.638], [4.616, 2.98, 9.832], [1.187, 1.105, 0.94], [0.888, 11.656, 9.243], [1.732, 6.112, 10.708], [3.73, 12.229, 12.406], [6.706, 9.409, 8.001], [1.241, 5.555, 4.355], [7.755, 3.016, 13.377], [4.575, 6.227, 8.474], [12.341, 7.711, 2.539], [3.038, 10.978, 6.594], [8.339, 4.402, 11.591], [10.215, 8.087, 1.579], [7.761, 7.674, 6.755], [8.097, 1.444, 2.844], [3.539, 9.586, 9.87], [11.392, 9.029, 8.532], [7.677, 11.506, 3.052], [12.488, 12.285, 6.738], [3.384, 8.619, 13.373], [5.838, 4.285, 2.625], [2.85, 7.13, 7.143], [5.657, 13.513, 5.251], [10.838, 2.688, 7.576], [2.715, 2.165, 3.896], [8.532, 4.627, 5.082], [0.116, 8.886, 5.787], [13.079, 6.181, 0.95], [9.613, 6.185, 12.602]], "Si": [[12.034, 10.049, 6.593], [5.683, 3.656, 0.447], [11.415, 4.676, 8.551], [8.662, 12.538, 12.047], [5.195, 7.286, 12.956], [5.253, 8.222, 9.367], [11.196, 12.826, 4.905], [7.7, 13.422, 4.254]]}}, "notes_on_the_results": {"why_null": "Values of r2scan_gap_ev and hse06_gap_ev that aren't known to be sound are left out."}, "run_times": ["the first learned potential's quench at 0.5 K/ps in LAMMPS, 4 melts to a run, 4 runs (400 atoms): 4,463 to 4,490 s each on 4 vCPUs (AMD EPYC).", "the second learned potential's quench at 0.5 K/ps in LAMMPS, 16 melts to a run: 6,368 s on 16 vCPUs (AMD EPYC).", "the second learned potential's quench of small cells in LAMMPS, 6 cells to a run: 133 s on 8 vCPUs (AMD EPYC).", "r²SCAN-D3 relaxation of the atoms in the DFT code, 6 cells to a run: 327 s on 16 vCPUs (AMD EPYC).", "HSE06 single point, 6 cells to a run: 608 s on 16 vCPUs (Intel Xeon).", "r²SCAN-D3 single point, 6 cells to a run: 48 s on 16 vCPUs (AMD EPYC)."]}